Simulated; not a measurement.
{"material": "P2₁/c ZrO₂(110) on P4/nbm BaAl₂Te₄(100)", "family": "junctions of semiconductors and insulators", "design": {"substrate": "BaAl2Te4", "film": "ZrO2", "fit": 1}, "method": "One abrupt interface between two stoichiometric slabs in vacuum, at 0 K, with the film strained to the substrate. Indices are on the axes of each space group's standard setting. Each crystal was relaxed beforehand in r²SCAN+rVV10 in VASP. The learned potential PET-MAD ranked its faces and endings, and with D3 chose the arrangement, and but for magnetic metals and some other magnets set the film's thinning and inner displacements and each slab's far face, which DFT holds as they are. r²SCAN+rVV10 in our DFT code (PAW, 480 eV, dipole correction) relaxed up to 6 Å on each side of the interface, and the same atoms of each slab alone, for up to three pairs of endings. The values are those of the pair with the highest work of separation less the cost of its two cuts, which is the potential's less what the bare slabs gain in DFT. Band edges are those of the unstrained bulk crystals in HSE06, plus any spin–orbit shift from r²SCAN in VASP, lined up by the atoms' potentials in each slab's middle, and followed to the interface along any field there.", "check_against_measurements": {"summary": "The valence offsets were compared with published measurements on 103 pairs, whatever face was measured, and the conduction offsets on 40, many of them derived from measured gaps. They were 0.91 and 0.93 eV off (root mean square). Half of the valence offsets were within 0.38 eV, but 19 missed by over 1 eV, and the worst by 3.9 eV. Sorted afterwards, those with a face that is said to be made neutral by a partly filled plane, or with a warning of a field, did no better than predicting no change, and those with a gap of over 6 eV were about 1.2 eV off. The work and the dipole are unchecked. About a fifth of the library was added after this comparison: most of its magnets, ordered alloys and semimetals, every crystal of over 24 atoms, and those with Pr, Nd or a noble gas.", "properties": {"valence offset": {"bar": "missed, with a mean error in a change of 0.92 eV, against a bar of 0.35 and 1.76 for predicting no change", "least_change_taken_as_resolved": "0.95 eV"}, "conduction offset": {"bar": "missed, with a mean error in a change of 0.70 eV, against a bar of 0.35 and 1.42 for predicting no change", "least_change_taken_as_resolved": "0.95 eV"}}}, "warnings": ["Nothing tests how far the two crystals would react in time, or whether this interface could be grown. Other faces, endings or oxygen contents can give very different values."], "substrate": {"formula": "BaAl2Te4", "space_group": "P4/nbm", "lattice_lengths_A": [8.543, 8.543, 6.718], "face": "(100)", "cells_in_the_ending": 1, "outer_planes_before_relaxing": "Te₂, BaAl₂ at 1.4 Å, Te₂ at 2.9 Å", "on_the_relaxed_bare_face": "each element's outermost atom lies at a depth of 0.0 Å for Te, 1.4 Å for Al and 1.6 Å for Ba", "hse06_gap_eV": 2.01, "r2scan_rvv10_gap_without_spin_orbit_coupling_eV": 1.94, "spin_orbit_coupling_included": true, "bare_ionisation_energy_eV": 5.71, "bare_electron_affinity_eV": 3.7}, "film": {"formula": "ZrO2", "space_group": "P2_1/c", "lattice_lengths_A": [5.141, 5.22, 5.318], "face": "(110)", "cells_in_the_ending": 1, "outer_planes_before_relaxing": "ZrO₃, Zr at 0.5 Å, O at 0.8 Å, O at 1.5 Å", "on_the_relaxed_bare_face": "each element's outermost atom lies at a depth of 0.0 Å for O and 0.4 Å for Zr", "note": "The lattice lengths are the unstrained crystal's, and the bare levels the strained film's.", "hse06_gap_eV": 5.2, "r2scan_rvv10_gap_without_spin_orbit_coupling_eV": 4.13, "spin_orbit_coupling_included": true, "bare_ionisation_energy_eV": 6.93, "bare_electron_affinity_eV": 1.72}, "fit": "3 cells of ZrO₂(110) on 2 of BaAl₂Te₄(100), with [1-11] along [010], in 114.8 Å² and 250 atoms; the film is strained by +0.2% and −1.4% in the plane and +0.6% along its normal", "values": {"valence_offset_eV": -0.8, "conduction_offset_eV": 2.39, "work_of_separation_J_per_m2": 0.39, "shortest_distance_across_A": 3.09, "interface_dipole_eV": 0.41, "alignment": "straddling (type I), with the lower conduction edge in BaAl₂Te₄ and the higher valence edge in BaAl₂Te₄"}, "standard_errors": {}, "definitions": {"valence_offset_eV": "The film's valence edge less the substrate's.", "conduction_offset_eV": "The film's conduction edge less the substrate's.", "work_of_separation_J_per_m2": "The energy to part the interface into two relaxed slabs, with the film still strained.", "shortest_distance_across_A": "The shortest distance between an atom of the substrate and one of the film.", "interface_dipole_eV": "How far joining raises the film's levels against the substrate's, from where a common vacuum level puts them."}, "search": ["the learned potential PET-MAD, with D3's dispersion, relaxed 32 placings, and has a work of separation of 0.42 J/m² for this one", "BaAl₂Te₄ ends, before relaxing and in one cell of its face, in Te₂, BaAl₂ at 1.4 Å, Te₂ at 2.9 Å", "ZrO₂ ends, before relaxing and in one cell of its face, in ZrO₃, Zr at 0.5 Å, O at 0.8 Å, O at 1.5 Å"], "other_endings": [], "bonding": "shortest distance across 3.09 Å (Zr–Te, the film's atom first); contacts within 1.17 times their covalent radii and 0.7 Å of both atoms' shortest: Zr–Te 3.5 per nm² at 3.09–3.23 Å", "structure": {"cell_A": [[0.0, 8.543, 0.0], [-13.435, 0.0, 0.0], [0.0, 0.0, 53.76]], "symbols": "Te Te Ba Al Al Te Te Te Te Ba Al Al Te Te Te Te Ba Al Al Te Te Te Te Ba Al Al Te Te Te Te Ba Al Al Te Te Te Te Ba Al Al Te Te Te Te Ba Al Al Te Te Te Te Ba Al Al Te Te Te Te Ba Al Al Te Te Te Te Ba Al Al Te Te O O O Zr Zr O O Zr Zr O O O O O O Zr Zr O O Zr Zr O O O O O O Zr Zr O O Zr Zr O O O O O O Zr Zr O O Zr Zr O O O O O O Zr Zr O O Zr Zr O O O O O O Zr Zr O O Zr Zr O O O O O O Zr Zr O O Zr Zr O O O O O O Zr Zr O O Zr Zr O O O O O O Zr Zr O O Zr Zr O O O O O O Zr Zr O O Zr Zr O O O O O O Zr Zr O O Zr Zr O O O O O O Zr Zr O O Zr Zr O O O O O O Zr Zr O O Zr Zr O O O O O O Zr Zr O O Zr Zr O O O O O O Zr Zr O O Zr Zr O O O", "substrate_atoms": 70, "positions_from_the_learned_potential_A": [[-1.68, 5.76, 7.27], [-5.04, 2.79, 7.27], [-6.72, 8.54, 8.88], [-6.72, 4.27, 8.63], [-3.36, 4.28, 8.66], [-5.04, 5.7, 10.12], [-1.68, 2.84, 10.12], [-1.69, 7.1, 11.58], [-5.02, 1.44, 11.59], [-6.72, 4.27, 13.01], [-6.72, 0.0, 13.01], [-3.36, 0.0, 13.01], [-5.03, 7.11, 14.44], [-1.69, 1.44, 14.44], [-1.69, 5.71, 15.84], [-5.03, 2.84, 15.84], [-6.72, 0.0, 17.28], [-6.72, 4.27, 17.28], [-3.36, 4.27, 17.28], [-5.03, 5.71, 18.71], [-1.69, 2.84, 18.71], [-1.69, 7.11, 20.11], [-5.03, 1.44, 20.11], [-6.72, 4.27, 21.55], [-6.72, 0.0, 21.55], [-3.36, 0.0, 21.55], [-5.03, 7.12, 23.0], [-1.68, 1.41, 23.01], [-1.69, 5.77, 24.35], [-5.02, 2.83, 24.36], [-6.71, 0.04, 25.77], [-6.72, 4.27, 25.79], [-3.37, 4.32, 25.75], [-5.02, 5.83, 27.11], [-1.68, 2.81, 27.04], [-8.39, 5.76, 7.27], [-11.76, 2.79, 7.27], [-0.0, 8.54, 8.88], [-0.0, 4.27, 8.63], [-10.08, 4.28, 8.66], [-11.75, 5.7, 10.12], [-8.4, 2.84, 10.12], [-8.41, 7.1, 11.58], [-11.74, 1.44, 11.59], [0.0, 4.27, 13.01], [0.0, 0.0, 13.01], [-10.08, 0.0, 13.01], [-11.75, 7.11, 14.44], [-8.41, 1.44, 14.44], [-8.41, 5.71, 15.84], [-11.75, 2.84, 15.84], [0.0, 0.0, 17.28], [0.0, 4.27, 17.28], [-10.08, 4.27, 17.28], [-11.75, 5.71, 18.71], [-8.41, 2.84, 18.71], [-8.41, 7.11, 20.11], [-11.75, 1.44, 20.11], [0.0, 4.27, 21.55], [0.0, 0.0, 21.55], [-10.08, 0.0, 21.55], [-11.76, 7.13, 23.02], [-8.4, 1.43, 22.99], [-8.4, 5.74, 24.39], [-11.73, 2.76, 24.39], [-0.06, 8.51, 25.91], [-13.41, 4.29, 25.73], [-10.06, 4.24, 25.78], [-11.73, 5.77, 27.08], [-8.38, 2.74, 27.11], [-5.13, 0.81, 46.49], [-2.95, 8.07, 46.43], [-3.74, 3.52, 46.33], [-4.84, 7.29, 46.11], [-3.15, 1.62, 45.99], [-5.75, 5.41, 46.19], [-8.09, 0.47, 44.93], [-6.28, 1.44, 44.85], [-8.97, 7.17, 44.7], [-5.65, 7.92, 44.47], [-1.97, 0.74, 44.39], [-4.24, 2.07, 44.28], [-7.76, 6.89, 42.91], [-5.47, 5.55, 42.84], [-6.49, 1.07, 42.74], [-2.92, 1.85, 42.6], [-5.69, 7.63, 42.41], [-3.95, 0.11, 42.18], [-1.59, 0.67, 41.43], [-8.84, 7.43, 41.11], [-2.62, 7.52, 40.93], [-3.5, 2.62, 40.82], [-4.58, 6.67, 40.7], [-6.78, 8.15, 40.66], [-5.8, 1.52, 39.25], [-3.52, 0.15, 39.21], [-9.08, 7.05, 39.09], [-5.48, 7.85, 38.98], [-3.74, 2.24, 38.8], [-6.51, 6.15, 38.48], [-4.12, 6.68, 37.77], [-2.42, 7.74, 37.45], [-5.16, 4.98, 37.27], [-6.04, 0.08, 37.16], [-2.64, 1.29, 37.04], [-4.83, 2.76, 37.0], [-8.34, 7.53, 35.59], [-6.05, 6.15, 35.55], [-2.66, 7.36, 35.43], [-3.54, 2.46, 35.32], [-6.27, 8.24, 35.14], [-4.57, 0.76, 34.82], [-2.2, 1.33, 34.08], [-4.94, 5.2, 33.83], [-3.25, 8.13, 33.65], [-4.14, 3.22, 33.51], [-5.17, 7.27, 33.42], [-7.35, 0.24, 33.35], [-6.42, 2.19, 31.96], [-4.19, 0.71, 31.9], [-5.0, 4.9, 31.78], [-6.14, 8.5, 31.54], [-4.36, 2.84, 31.42], [-7.03, 6.68, 31.29], [-4.85, 7.42, 30.13], [-3.0, 8.36, 30.29], [-5.79, 5.52, 30.11], [-6.85, 0.75, 29.86], [-3.23, 1.87, 29.85], [-5.52, 3.44, 29.79], [-9.6, 3.66, 46.49], [-7.43, 2.38, 46.43], [-8.22, 6.37, 46.33], [-9.31, 1.59, 46.11], [-7.63, 4.46, 45.99], [-10.23, 8.26, 46.19], [-12.57, 3.32, 44.93], [-10.76, 4.29, 44.85], [-0.01, 1.48, 44.7], [-10.13, 2.23, 44.47], [-6.45, 3.58, 44.39], [-8.71, 4.91, 44.28], [-12.24, 1.2, 42.91], [-9.95, 8.4, 42.84], [-10.96, 3.92, 42.74], [-7.39, 4.7, 42.6], [-10.17, 1.94, 42.41], [-8.43, 2.96, 42.18], [-6.07, 3.52, 41.43], [-13.32, 1.73, 41.11], [-7.1, 1.82, 40.93], [-7.98, 5.46, 40.82], [-9.06, 0.98, 40.7], [-11.26, 2.45, 40.66], [-10.28, 4.37, 39.25], [-8.0, 3.0, 39.21], [-0.12, 1.36, 39.09], [-9.96, 2.15, 38.98], [-8.22, 5.09, 38.8], [-10.99, 0.45, 38.48], [-8.6, 0.98, 37.77], [-6.9, 2.04, 37.45], [-9.64, 7.83, 37.27], [-10.52, 2.93, 37.16], [-7.12, 4.13, 37.04], [-9.31, 5.61, 37.0], [-12.81, 1.83, 35.59], [-10.53, 0.46, 35.55], [-7.14, 1.67, 35.43], [-8.01, 5.31, 35.32], [-10.75, 2.55, 35.14], [-9.05, 3.61, 34.82], [-6.68, 4.17, 34.07], [-9.42, 8.05, 33.85], [-7.72, 2.43, 33.64], [-8.61, 6.06, 33.52], [-9.65, 1.58, 33.42], [-11.83, 3.09, 33.35], [-10.88, 5.06, 31.97], [-8.66, 3.54, 31.86], [-9.47, 7.74, 31.82], [-10.62, 2.8, 31.57], [-8.81, 5.69, 31.42], [-11.51, 0.96, 31.35], [-9.36, 1.68, 30.12], [-7.49, 2.67, 30.22], [-10.27, 8.38, 30.17], [-11.33, 3.59, 29.92], [-7.68, 4.76, 29.86], [-9.94, 6.34, 29.78], [-0.65, 6.51, 46.49], [-11.91, 5.23, 46.43], [-12.7, 0.67, 46.33], [-0.36, 4.44, 46.11], [-12.11, 7.31, 45.99], [-1.27, 2.57, 46.19], [-3.61, 6.17, 44.93], [-1.81, 7.14, 44.85], [-4.49, 4.33, 44.7], [-1.17, 5.07, 44.47], [-10.93, 6.43, 44.39], [-13.19, 7.76, 44.28], [-3.28, 4.04, 42.91], [-0.99, 2.7, 42.84], [-2.01, 6.76, 42.74], [-11.87, 7.55, 42.6], [-1.22, 4.78, 42.41], [-12.91, 5.8, 42.18], [-10.55, 6.37, 41.43], [-4.36, 4.58, 41.11], [-11.58, 4.67, 40.93], [-12.46, 8.31, 40.82], [-0.11, 3.82, 40.7], [-2.3, 5.3, 40.66], [-1.32, 7.22, 39.25], [-12.47, 5.84, 39.21], [-4.6, 4.2, 39.09], [-1.0, 5.0, 38.98], [-12.69, 7.93, 38.8], [-2.03, 3.3, 38.48], [-13.08, 3.83, 37.77], [-11.38, 4.89, 37.45], [-0.68, 2.13, 37.27], [-1.56, 5.77, 37.16], [-11.6, 6.98, 37.04], [-0.36, 8.46, 37.0], [-3.86, 4.68, 35.59], [-1.57, 3.31, 35.55], [-11.61, 4.51, 35.43], [-12.49, 8.16, 35.32], [-1.79, 5.4, 35.14], [-0.09, 6.46, 34.82], [-11.16, 7.02, 34.09], [-0.47, 2.34, 33.82], [-12.2, 5.28, 33.63], [-13.11, 0.37, 33.52], [-0.69, 4.43, 33.4], [-2.87, 5.94, 33.34], [-1.92, 7.91, 31.99], [-13.13, 6.41, 31.85], [-0.53, 2.04, 31.77], [-1.65, 5.66, 31.54], [-13.31, 8.54, 31.4], [-2.58, 3.84, 31.27], [-0.38, 4.56, 30.14], [-11.95, 5.5, 30.22], [-1.34, 2.7, 30.11], [-2.32, 6.5, 29.87], [-12.16, 7.62, 29.8], [-1.02, 0.62, 29.73]], "relaxed_positions_A": [[-1.68, 5.76, 7.27], [-5.04, 2.79, 7.27], [-6.72, 8.54, 8.88], [-6.72, 4.27, 8.63], [-3.36, 4.28, 8.66], [-5.04, 5.7, 10.12], [-1.68, 2.84, 10.12], [-1.69, 7.1, 11.58], [-5.02, 1.44, 11.59], [-6.72, 4.27, 13.01], [-6.72, 0.0, 13.01], [-3.36, 0.0, 13.01], [-5.03, 7.11, 14.44], [-1.69, 1.44, 14.44], [-1.69, 5.71, 15.84], [-5.03, 2.84, 15.84], [-6.72, 0.0, 17.28], [-6.72, 4.27, 17.28], [-3.36, 4.27, 17.28], [-5.03, 5.71, 18.71], [-1.69, 2.84, 18.71], [-1.69, 7.11, 20.11], [-5.03, 1.44, 20.11], [-6.72, 4.27, 21.55], [-6.72, 0.0, 21.55], [-3.36, 0.0, 21.55], [-5.04, 7.12, 23.0], [-1.68, 1.41, 23.01], [-1.68, 5.79, 24.34], [-5.02, 2.83, 24.36], [-6.69, 0.06, 25.86], [-6.72, 4.28, 25.79], [-3.37, 4.33, 25.73], [-5.01, 5.82, 27.1], [-1.69, 2.83, 27.04], [-8.39, 5.76, 7.27], [-11.76, 2.79, 7.27], [-0.0, 8.54, 8.88], [-0.0, 4.27, 8.63], [-10.08, 4.28, 8.66], [-11.75, 5.7, 10.12], [-8.4, 2.84, 10.12], [-8.41, 7.1, 11.58], [-11.74, 1.44, 11.59], [0.0, 4.27, 13.01], [0.0, 0.0, 13.01], [-10.08, 0.0, 13.01], [-11.75, 7.11, 14.44], [-8.41, 1.44, 14.44], [-8.41, 5.71, 15.84], [-11.75, 2.84, 15.84], [0.0, 0.0, 17.28], [0.0, 4.27, 17.28], [-10.08, 4.27, 17.28], [-11.75, 5.71, 18.71], [-8.41, 2.84, 18.71], [-8.41, 7.11, 20.11], [-11.75, 1.44, 20.11], [0.0, 4.27, 21.55], [0.0, 0.0, 21.55], [-10.08, 0.0, 21.55], [-11.76, 7.14, 23.01], [-8.4, 1.43, 22.99], [-8.4, 5.76, 24.38], [-11.75, 2.75, 24.38], [-0.06, 8.51, 26.01], [-13.41, 4.3, 25.72], [-10.07, 4.25, 25.76], [-11.74, 5.74, 27.09], [-8.4, 2.78, 27.13], [-5.12, 0.81, 46.48], [-2.95, 8.07, 46.43], [-3.74, 3.52, 46.33], [-4.83, 7.28, 46.11], [-3.15, 1.61, 45.98], [-5.74, 5.41, 46.19], [-8.08, 0.47, 44.92], [-6.28, 1.44, 44.84], [-8.96, 7.17, 44.69], [-5.65, 7.92, 44.47], [-1.97, 0.73, 44.39], [-4.23, 2.06, 44.27], [-7.76, 6.89, 42.9], [-5.47, 5.55, 42.83], [-6.48, 1.06, 42.73], [-2.91, 1.85, 42.6], [-5.69, 7.63, 42.41], [-3.95, 0.1, 42.17], [-1.59, 0.67, 41.42], [-8.84, 7.42, 41.11], [-2.62, 7.51, 40.92], [-3.5, 2.61, 40.82], [-4.58, 6.67, 40.7], [-6.77, 8.14, 40.66], [-5.8, 1.52, 39.24], [-3.51, 0.15, 39.2], [-9.07, 7.05, 39.09], [-5.47, 7.84, 38.98], [-3.73, 2.24, 38.79], [-6.51, 6.14, 38.48], [-4.12, 6.67, 37.77], [-2.42, 7.73, 37.45], [-5.15, 4.97, 37.26], [-6.03, 0.08, 37.16], [-2.64, 1.28, 37.04], [-4.83, 2.76, 37.0], [-8.33, 7.52, 35.58], [-6.05, 6.15, 35.54], [-2.65, 7.36, 35.43], [-3.53, 2.46, 35.32], [-6.27, 8.24, 35.14], [-4.56, 0.76, 34.82], [-2.2, 1.32, 34.06], [-4.94, 5.19, 33.83], [-3.24, 8.12, 33.64], [-4.14, 3.21, 33.51], [-5.17, 7.27, 33.4], [-7.36, 0.23, 33.34], [-6.41, 2.18, 31.95], [-4.18, 0.7, 31.89], [-4.98, 4.9, 31.78], [-6.14, 8.5, 31.55], [-4.36, 2.83, 31.42], [-7.02, 6.67, 31.3], [-4.86, 7.43, 30.11], [-3.01, 8.36, 30.29], [-5.79, 5.52, 30.11], [-6.87, 0.75, 29.86], [-3.24, 1.88, 29.84], [-5.52, 3.44, 29.78], [-9.6, 3.66, 46.48], [-7.43, 2.37, 46.43], [-8.22, 6.36, 46.33], [-9.31, 1.59, 46.11], [-7.63, 4.46, 45.98], [-10.22, 8.26, 46.19], [-12.56, 3.32, 44.92], [-10.76, 4.29, 44.84], [-0.01, 1.47, 44.69], [-10.13, 2.22, 44.47], [-6.44, 3.58, 44.39], [-8.71, 4.91, 44.27], [-12.24, 1.19, 42.9], [-9.94, 8.39, 42.83], [-10.96, 3.91, 42.73], [-7.39, 4.69, 42.6], [-10.17, 1.93, 42.41], [-8.43, 2.95, 42.17], [-6.06, 3.52, 41.42], [-13.32, 1.73, 41.11], [-7.1, 1.82, 40.92], [-7.98, 5.46, 40.82], [-9.06, 0.97, 40.7], [-11.25, 2.45, 40.66], [-10.27, 4.37, 39.24], [-7.99, 2.99, 39.2], [-0.12, 1.35, 39.09], [-9.95, 2.15, 38.98], [-8.21, 5.08, 38.79], [-10.99, 0.45, 38.48], [-8.6, 0.98, 37.77], [-6.9, 2.04, 37.45], [-9.63, 7.82, 37.26], [-10.51, 2.92, 37.16], [-7.12, 4.13, 37.04], [-9.31, 5.6, 37.0], [-12.81, 1.83, 35.58], [-10.53, 0.45, 35.54], [-7.13, 1.66, 35.43], [-8.01, 5.31, 35.32], [-10.75, 2.54, 35.14], [-9.04, 3.61, 34.82], [-6.67, 4.16, 34.06], [-9.42, 8.04, 33.84], [-7.71, 2.42, 33.63], [-8.61, 6.05, 33.51], [-9.65, 1.58, 33.41], [-11.84, 3.08, 33.34], [-10.86, 5.04, 31.96], [-8.65, 3.54, 31.86], [-9.46, 7.74, 31.81], [-10.62, 2.8, 31.58], [-8.81, 5.68, 31.42], [-11.5, 0.94, 31.36], [-9.37, 1.69, 30.11], [-7.49, 2.66, 30.23], [-10.27, 8.38, 30.17], [-11.37, 3.57, 29.94], [-7.68, 4.76, 29.84], [-9.95, 6.33, 29.78], [-0.64, 6.51, 46.48], [-11.9, 5.22, 46.43], [-12.7, 0.67, 46.33], [-0.35, 4.44, 46.11], [-12.1, 7.31, 45.98], [-1.26, 2.56, 46.19], [-3.6, 6.17, 44.92], [-1.8, 7.14, 44.84], [-4.48, 4.32, 44.69], [-1.17, 5.07, 44.47], [-10.92, 6.43, 44.39], [-13.19, 7.76, 44.27], [-3.28, 4.04, 42.9], [-0.99, 2.7, 42.83], [-2.0, 6.76, 42.73], [-11.87, 7.54, 42.6], [-1.21, 4.78, 42.41], [-12.91, 5.8, 42.17], [-10.54, 6.36, 41.42], [-4.36, 4.58, 41.11], [-11.58, 4.66, 40.92], [-12.46, 8.31, 40.82], [-0.1, 3.82, 40.7], [-2.29, 5.29, 40.66], [-1.32, 7.21, 39.24], [-12.47, 5.84, 39.2], [-4.6, 4.2, 39.09], [-1.0, 5.0, 38.98], [-12.69, 7.93, 38.79], [-2.03, 3.3, 38.48], [-13.08, 3.83, 37.77], [-11.37, 4.89, 37.45], [-0.68, 2.13, 37.26], [-1.56, 5.77, 37.16], [-11.59, 6.98, 37.04], [-0.35, 8.45, 37.0], [-3.85, 4.68, 35.58], [-1.57, 3.3, 35.54], [-11.61, 4.51, 35.43], [-12.49, 8.15, 35.32], [-1.79, 5.39, 35.14], [-0.09, 6.45, 34.82], [-11.15, 7.01, 34.07], [-0.46, 2.34, 33.82], [-12.19, 5.28, 33.63], [-13.11, 0.36, 33.51], [-0.69, 4.43, 33.39], [-2.88, 5.93, 33.34], [-1.91, 7.9, 31.98], [-13.11, 6.4, 31.85], [-0.51, 2.04, 31.76], [-1.65, 5.65, 31.56], [-13.3, 8.54, 31.39], [-2.56, 3.83, 31.29], [-0.4, 4.57, 30.12], [-11.96, 5.49, 30.23], [-1.34, 2.71, 30.11], [-2.36, 6.48, 29.9], [-12.16, 7.63, 29.79], [-1.03, 0.61, 29.71]], "largest_force_eV_per_A": 0.052}, "run_times": ["structure search with the learned potential PET-MAD and D3 (250 atoms): 544 s on 16 vCPUs (AMD EPYC).", "r²SCAN+rVV10 potentials and edges of a bulk crystal in our DFT code, 2 runs (12 to 14 atoms): 6 to 7 s each on 16 vCPUs (AMD EPYC).", "HSE06 band edges of a bulk crystal in our DFT code, 2 runs (12 to 14 atoms): 7 to 13 s each on 16 vCPUs (AMD EPYC, Intel Xeon).", "r²SCAN+rVV10 relaxation of a slab in our DFT code, 3 runs (70 to 250 atoms): 56 to 1,948 s each on 16 vCPUs (AMD EPYC, Intel Xeon).", "r²SCAN+rVV10 single point of a slab in our DFT code (250 atoms): 194 s on 60 vCPUs (AMD EPYC).", "r²SCAN+rVV10 single point of a slab in our DFT code, 2 runs (70 to 180 atoms): 60 to 64 s each on 16 vCPUs (AMD EPYC)."]}